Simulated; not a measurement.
{"series": "Ordered monolayers: R = phenyl; bare Ru(10-10); 4.36 molecules per nm²", "what_changes": "the head", "about": "These values are gathered from the members' own records, and the series may have further members that aren't given here. A pair of members is compared in the methods that have both. The methods disagree on it if two put it in opposite orders, each by more than any stated margin, and it's otherwise too close to tell if one is within that margin. Signs are counted likewise. A percentage is null where the mean size is within the margin. Agreement between methods doesn't show that they're right.", "quantities": [{"quantity": "the energy of the equation, per molecule, in eV", "methods_and_checks": ["Plane-wave PAW DFT in VASP 6.6.1, at 0 K with no vibrations. rev-vdW-DF2 relaxed the structures, and r²SCAN+rVV10, optB88-vdW and BEEF-vdW are single points on those. These calculations missed our marks against measured monolayers, as their changes of work function are off by 69 to 87%, mostly too negative, and their energies are unchecked. A second, harder search of 55 random layers found a packing over 0.1 eV lower for 3 of them, by up to 0.3 eV (16%). It moved their changes of work function, which depend strongly on the packing, by about 0.14 eV (12%) on average, and by up to 1.6 eV."], "members": [{"member": "R–COOH → RCOO* + ½ H₂", "rev-vdW-DF2": -2.16, "r²SCAN+rVV10": -2.33, "optB88-vdW": -2.37, "BEEF-vdW": -1.83}, {"member": "R–NH₂ → RNH₂*", "note": "Not every molecule has a bond to the face, going by distances. A ring has leant over, and binds the metal through its own carbons, so its values are unlike an upright layer's, which in BEEF-vdW is often the lower.", "rev-vdW-DF2": -1.77, "r²SCAN+rVV10": -1.97, "optB88-vdW": -1.71, "BEEF-vdW": -0.97}, {"member": "R–PO(OH)₂ → RPO₃H* + ½ H₂", "rev-vdW-DF2": -2.69, "r²SCAN+rVV10": -2.9, "optB88-vdW": -2.93, "BEEF-vdW": -2.11}, {"member": "R–SH → RS* + ½ H₂", "note": "A ring has leant over, and binds the metal through its own carbons, so its values are unlike an upright layer's, which in BEEF-vdW is often the lower.", "rev-vdW-DF2": -2.62, "r²SCAN+rVV10": -2.8, "optB88-vdW": -2.5, "BEEF-vdW": -1.72}], "agreement": {"margin": 0.1, "all methods": {"on_each_member's_sign": {"agree": 4, "disagree": 0}, "on_each_pair's_order": {"agree": 4, "disagree": 1, "too_close_to_tell": 1}}, "r²SCAN+rVV10 against rev-vdW-DF2": {"on_each_member's_sign": {"agree": 4, "disagree": 0}, "on_each_pair's_order": {"agree": 5, "disagree": 0, "too_close_to_tell": 1}, "mean_difference": -0.19, "mean_absolute_difference_as_percent_of_the_mean_size": 8.2, "mean_absolute_difference_in_changes_between_members_as_percent_of_their_mean_size": 4.3}, "optB88-vdW against rev-vdW-DF2": {"on_each_member's_sign": {"agree": 4, "disagree": 0}, "on_each_pair's_order": {"agree": 5, "disagree": 0, "too_close_to_tell": 1}, "mean_difference": -0.0675, "mean_absolute_difference_as_percent_of_the_mean_size": 6.8, "mean_absolute_difference_in_changes_between_members_as_percent_of_their_mean_size": 41.9}, "BEEF-vdW against rev-vdW-DF2": {"on_each_member's_sign": {"agree": 4, "disagree": 0}, "on_each_pair's_order": {"agree": 4, "disagree": 1, "too_close_to_tell": 1}, "mean_difference": 0.653, "mean_absolute_difference_as_percent_of_the_mean_size": 28.2, "mean_absolute_difference_in_changes_between_members_as_percent_of_their_mean_size": 59.9}}}, {"quantity": "the change of work function, in eV", "methods_and_checks": ["Plane-wave PAW DFT in VASP 6.6.1, at 0 K with no vibrations. rev-vdW-DF2 relaxed the structures, and r²SCAN+rVV10, optB88-vdW and BEEF-vdW are single points on those. These calculations missed our marks against measured monolayers, as their changes of work function are off by 69 to 87%, mostly too negative, and their energies are unchecked. A second, harder search of 55 random layers found a packing over 0.1 eV lower for 3 of them, by up to 0.3 eV (16%). It moved their changes of work function, which depend strongly on the packing, by about 0.14 eV (12%) on average, and by up to 1.6 eV."], "members": [{"member": "R–COOH → RCOO* + ½ H₂", "rev-vdW-DF2": -1.6, "r²SCAN+rVV10": -1.58, "optB88-vdW": -1.56, "BEEF-vdW": -1.42}, {"member": "R–NH₂ → RNH₂*", "note": "Not every molecule has a bond to the face, going by distances. A ring has leant over, and binds the metal through its own carbons, so its values are unlike an upright layer's, which in BEEF-vdW is often the lower.", "rev-vdW-DF2": -1.56, "r²SCAN+rVV10": -1.55, "optB88-vdW": -1.54, "BEEF-vdW": -1.43}, {"member": "R–PO(OH)₂ → RPO₃H* + ½ H₂", "rev-vdW-DF2": -1.53, "r²SCAN+rVV10": -1.45, "optB88-vdW": -1.49, "BEEF-vdW": -1.34}, {"member": "R–SH → RS* + ½ H₂", "note": "A ring has leant over, and binds the metal through its own carbons, so its values are unlike an upright layer's, which in BEEF-vdW is often the lower.", "rev-vdW-DF2": -1.79, "r²SCAN+rVV10": -1.78, "optB88-vdW": -1.74, "BEEF-vdW": -1.6}], "agreement": {"margin": 0.3, "all methods": {"on_each_member's_sign": {"agree": 4, "disagree": 0}, "on_each_pair's_order": {"agree": 0, "disagree": 0, "too_close_to_tell": 6}}, "r²SCAN+rVV10 against rev-vdW-DF2": {"on_each_member's_sign": {"agree": 4, "disagree": 0}, "on_each_pair's_order": {"agree": 0, "disagree": 0, "too_close_to_tell": 6}, "mean_difference": 0.03, "mean_absolute_difference_as_percent_of_the_mean_size": 1.9, "mean_absolute_difference_in_changes_between_members_as_percent_of_their_mean_size": null}, "optB88-vdW against rev-vdW-DF2": {"on_each_member's_sign": {"agree": 4, "disagree": 0}, "on_each_pair's_order": {"agree": 0, "disagree": 0, "too_close_to_tell": 6}, "mean_difference": 0.0375, "mean_absolute_difference_as_percent_of_the_mean_size": 2.3, "mean_absolute_difference_in_changes_between_members_as_percent_of_their_mean_size": null}, "BEEF-vdW against rev-vdW-DF2": {"on_each_member's_sign": {"agree": 4, "disagree": 0}, "on_each_pair's_order": {"agree": 0, "disagree": 0, "too_close_to_tell": 6}, "mean_difference": 0.173, "mean_absolute_difference_as_percent_of_the_mean_size": 10.6, "mean_absolute_difference_in_changes_between_members_as_percent_of_their_mean_size": null}}}]}